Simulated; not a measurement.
{"material": "P4/nmm TaMoN(001) on F-43m InSb(100)", "family": "metals on semiconductors and insulators", "design": {"substrate": "InSb", "film": "TaMoN", "fit": 1}, "method": "One abrupt interface between two stoichiometric slabs in vacuum, at 0 K, with the film strained to the substrate. Indices are on the axes of each space group's standard setting. Each crystal was relaxed beforehand in r²SCAN+rVV10 in VASP. The learned potential PET-MAD ranked its faces and endings, and with D3 chose the arrangement, and but for magnetic metals and some other magnets set the film's thinning and inner displacements and each slab's far face, which DFT holds as they are. r²SCAN+rVV10 in our DFT code (PAW, 480 eV, dipole correction) relaxed up to 6 Å on each side of the interface, and the same atoms of each slab alone, for up to three pairs of endings. The values are those of the pair with the highest work of separation less the cost of its two cuts, which is the potential's less what the bare slabs gain in DFT. Band edges are those of the unstrained bulk crystals in HSE06, plus any spin–orbit shift from r²SCAN in VASP, lined up by the atoms' potentials in each slab's middle, and followed to the interface along any field there.", "check_against_measurements": {"summary": "The barriers were compared with published measurements on 249 pairs, whatever face was measured and with a pair's two barriers related by its measured gap, and were 0.45 eV off for electrons and 0.53 for holes (root mean square), with the largest misses on wide gaps. Their differences between two substrates under one metal beat predicting none, though for electrons only narrowly without the gaps of over 5 eV, but those between two metals on one substrate didn't: they were 0.44 eV off against 0.38, though 70% of those measured at 0.2 eV or more had the right sign. The works were compared with those of 62 pairs, mostly from liquid drops on ceramics or glass and then raised by 28% (the median by which the solid metals' calculated surface energies exceed their liquids' measured surface tensions), and were 0.76 J/m² too high on average, most of all on nitrides, SiC and diamond, and their differences were worse than predicting none (1.04 against 0.54 J/m²). The dipole is unchecked. Where two metals' barriers were calculated to differ by 0.65 eV or more, the measured difference was typically a third of that, so a ranking of metals is the calculation's, and may not hold in real contacts. The 25 electron barriers that were calculated at 0.6 eV or less, with 1.5 eV or more for holes, were 0.5 eV too low on average. About a fifth of the library was added after this comparison: most of its magnets, ordered alloys and semimetals, every crystal of over 24 atoms, and those with Pr, Nd or a noble gas. Eleven electron barriers with those metals, seven of them Cr's, were then 0.77 eV off, or 0.43 without Cr on BN, which was 2.2 eV too low. Three more were stopped unfinished.", "properties": {"electron barrier": {"bar": "missed, with an error in a change of substrate of 0.63 eV, against a bar of 0.40 and 1.31 for predicting no change", "least_change_taken_as_resolved": "0.65 eV"}, "hole barrier": {"bar": "missed, with an error in a change of substrate of 0.80 eV, against a bar of 0.40 and 1.71 for predicting no change", "least_change_taken_as_resolved": "0.8 eV"}}, "failed": {"a barrier's change between two metals on one substrate": "an error of 0.44 eV, against a bar of 0.40 and 0.38 for predicting no change", "work of separation": "an error in a change of 1.04 J/m², against a bar of 0.45 and 0.54 for predicting no change"}}, "known_limit": "Against measurements of liquid metals on crystals with a gap, this method's works of separation did worse than predicting no change. They are those of ideal, clean faces, and can be many times the measured ones, above all on diamond, SiC and nitrides. Our DFT code often warns that a k-mesh, which is shifted off Γ, lacks the crystal's symmetry. For 107 bulk crystals with that warning, the HSE06 gaps were within 0.1 eV of VASP's. Its effect on the slabs is untested.", "warnings": ["Nothing tests how far the two crystals would react in time, or whether this interface could be grown. Other faces, endings or oxygen contents can give very different values."], "caution": "Some of these results are doubtful; see the notes after them.", "substrate": {"formula": "InSb", "space_group": "F-43m", "lattice_lengths_A": [6.528, 6.528, 6.528], "face": "(100)", "cells_in_the_ending": 2, "outer_planes_before_relaxing": "In, Sb₂ at 1.6 Å", "on_the_relaxed_bare_face": "each element's outermost atom lies at a depth of 0.0 Å for In and 0.1 Å for Sb", "hse06_gap_eV": 0.09, "r2scan_rvv10_gap_without_spin_orbit_coupling_eV": 0.09, "spin_orbit_coupling_included": true, "bare_ionisation_energy_eV": 4.38, "bare_electron_affinity_eV": 4.29}, "film": {"formula": "TaMoN", "space_group": "P4/nmm", "lattice_lengths_A": [3.072, 3.072, 7.81], "face": "(001)", "cells_in_the_ending": 1, "outer_planes_before_relaxing": "N, Ta at 0.3 Å, Mo at 2.2 Å", "on_the_relaxed_bare_face": "each element's outermost atom lies at a depth of 0.0 Å for N, 0.4 Å for Ta and 2.2 Å for Mo", "note": "The lattice lengths are the unstrained crystal's, and the bare levels the strained film's.", "bare_work_function_eV": 2.77}, "fit": "9 cells of TaMoN(001) on 4 of InSb(100), with [010] along [01-1], in 85.2 Å² and 164 atoms; the film is strained by +0.2% and +0.2% in the plane and +0.1% along its normal", "values": {"electron_barrier_eV": -0.03, "hole_barrier_eV": 0.12, "work_of_separation_J_per_m2": 0.93, "shortest_distance_across_A": 2.92, "interface_dipole_eV": -1.49}, "standard_errors": {"electron_barrier_eV": 0.2, "hole_barrier_eV": 0.2, "interface_dipole_eV": 0.2}, "definitions": {"electron_barrier_eV": "The substrate's conduction edge less the Fermi level.", "hole_barrier_eV": "The Fermi level less the substrate's valence edge.", "work_of_separation_J_per_m2": "The energy to part the interface into two relaxed slabs, with the film still strained.", "shortest_distance_across_A": "The shortest distance between an atom of the substrate and one of the film.", "interface_dipole_eV": "How far joining raises the film's levels against the substrate's, from where a common vacuum level puts them.", "standard_errors": "Rough allowances for tied endings, a field in a slab, charge in r²SCAN's bands or a semimetal's gap on the k-mesh. They aren't statistical, and leave out the method's own error."}, "search": ["the learned potential PET-MAD, with D3's dispersion, relaxed 32 placings of 2 pairs of endings, and has a work of separation of 0.90 J/m² for this one", "InSb(100) is made neutral by a partly filled outer plane, and ends, before relaxing and in 2 cells of its face, in In, Sb₂ at 1.6 Å", "TaMoN ends, before relaxing and in one cell of its face, in N, Ta at 0.3 Å, Mo at 2.2 Å"], "other_endings": ["in the same DFT with InSb ending in Sb, In₂ at 1.6 Å, which ranks 0.11 J/m² behind: electron barrier −0.39 eV, hole barrier 0.48 eV, dipole −1.14 eV and work of separation 1.03 J/m², with a bare ionisation energy of 4.38 eV for InSb and N–Sb nearest across (its joined cell's furthest atom, of Sb, moved 1.89 Å; less sure, for charge in r²SCAN's own bands, a negative barrier, a rearranged joined cell and a rearranged bare slab)"], "bonding": "shortest distance across 2.92 Å (Ta–Sb, the film's atom first); contacts within 1.17 times their covalent radii and 0.7 Å of both atoms' shortest: Ta–Sb 4.7 per nm² at 2.92–3.04 Å, Ta–In 2.3 per nm² at 3.00–3.02 Å", "structure": {"cell_A": [[0.0, 9.231, 0.0], [-9.231, 0.0, 0.0], [0.0, 0.0, 50.4]], "symbols": "In Sb Sb In In Sb Sb In In Sb Sb In In Sb Sb In In Sb Sb In In Sb Sb In In Sb Sb In In Sb Sb In In Sb Sb In In Sb Sb In In Sb Sb In In Sb Sb In In Sb Sb In In Sb Sb In N Ta Mo Mo Ta N N Ta Mo Mo Ta N N Ta Mo Mo Ta N N Ta Mo Mo Ta N N Ta Mo Mo Ta N N Ta Mo Mo Ta N N Ta Mo Mo Ta N N Ta Mo Mo Ta N N Ta Mo Mo Ta N N Ta Mo Mo Ta N N Ta Mo Mo Ta N N Ta Mo Mo Ta N N Ta Mo Mo Ta N N Ta Mo Mo Ta N N Ta Mo Mo Ta N N Ta Mo Mo Ta N N Ta Mo Mo Ta N N Ta Mo Mo Ta N", "substrate_atoms": 56, "positions_from_the_learned_potential_A": [[-2.29, 6.9, 7.28], [-0.36, 2.31, 7.25], [-8.83, 6.92, 7.26], [-9.23, 9.23, 8.95], [-9.23, 4.61, 8.95], [-6.92, 4.6, 10.6], [-2.3, 4.63, 10.61], [-2.31, 6.92, 12.22], [-2.31, 2.31, 12.22], [-9.23, 2.31, 13.85], [-9.23, 6.92, 13.85], [-0.0, 0.0, 15.48], [0.0, 4.62, 15.48], [-6.92, 4.62, 17.12], [-2.31, 4.62, 17.12], [-6.92, 2.31, 18.75], [-2.31, 2.31, 18.75], [-0.0, 2.31, 20.38], [0.0, 6.92, 20.38], [-0.0, 0.0, 22.01], [0.0, 4.62, 22.01], [-6.97, 4.7, 23.58], [-2.28, 4.7, 23.72], [-6.93, 2.3, 25.0], [-6.92, 6.91, 25.41], [-9.09, 2.09, 26.78], [-9.05, 8.32, 26.84], [-9.2, 5.12, 26.81], [-6.9, 2.29, 7.28], [-4.98, 6.92, 7.25], [-4.21, 2.31, 7.26], [-4.61, 4.61, 8.95], [-4.61, 9.23, 8.95], [-2.3, 9.22, 10.6], [-6.92, 0.01, 10.61], [-6.92, 2.31, 12.22], [-6.92, 6.92, 12.22], [-4.62, 6.92, 13.85], [-4.62, 2.31, 13.85], [-4.62, 4.62, 15.48], [-4.62, 0.0, 15.48], [-2.31, 0.0, 17.12], [-6.92, 0.0, 17.12], [-2.31, 6.92, 18.75], [-6.92, 6.92, 18.75], [-4.62, 6.92, 20.38], [-4.62, 2.31, 20.38], [-4.62, 4.62, 22.01], [-4.62, 0.0, 22.01], [-2.34, 9.14, 23.7], [-6.88, 9.13, 23.58], [-2.32, 6.92, 25.66], [-2.31, 2.3, 25.26], [-4.81, 5.48, 26.85], [-4.77, 2.5, 26.78], [-4.68, 8.69, 26.82], [-8.48, 8.44, 43.15], [-6.94, 6.9, 42.78], [-8.48, 8.45, 40.95], [-6.94, 6.91, 39.47], [-8.48, 8.45, 37.64], [-6.94, 6.91, 37.3], [-8.48, 8.45, 35.38], [-6.94, 6.91, 35.04], [-8.47, 8.45, 33.21], [-6.94, 6.91, 31.71], [-8.49, 8.42, 29.73], [-6.94, 6.91, 29.52], [-8.48, 2.29, 43.15], [-6.94, 0.75, 42.78], [-8.48, 2.29, 40.95], [-6.94, 0.75, 39.47], [-8.48, 2.3, 37.64], [-6.94, 0.76, 37.3], [-8.48, 2.3, 35.38], [-6.94, 0.76, 35.04], [-8.47, 2.29, 33.21], [-6.95, 0.76, 31.69], [-8.49, 2.29, 29.72], [-6.94, 0.75, 29.49], [-8.48, 5.37, 43.15], [-6.94, 3.83, 42.78], [-8.48, 5.37, 40.95], [-6.94, 3.83, 39.47], [-8.48, 5.37, 37.64], [-6.94, 3.83, 37.3], [-8.48, 5.37, 35.38], [-6.94, 3.83, 35.04], [-8.47, 5.37, 33.21], [-6.93, 3.82, 31.69], [-8.45, 5.37, 29.82], [-6.93, 3.84, 29.49], [-5.4, 8.44, 43.15], [-3.86, 6.9, 42.78], [-5.4, 8.45, 40.95], [-3.87, 6.91, 39.47], [-5.4, 8.45, 37.64], [-3.86, 6.91, 37.3], [-5.4, 8.45, 35.38], [-3.86, 6.91, 35.04], [-5.41, 8.45, 33.21], [-3.88, 6.9, 31.75], [-5.42, 8.45, 29.82], [-3.83, 6.93, 29.6], [-5.4, 2.29, 43.15], [-3.86, 0.75, 42.78], [-5.4, 2.29, 40.95], [-3.87, 0.75, 39.47], [-5.4, 2.3, 37.64], [-3.86, 0.76, 37.3], [-5.4, 2.3, 35.38], [-3.86, 0.76, 35.04], [-5.42, 2.29, 33.21], [-3.88, 0.76, 31.73], [-5.39, 2.3, 29.72], [-3.83, 0.75, 29.58], [-5.4, 5.37, 43.15], [-3.86, 3.83, 42.78], [-5.4, 5.37, 40.95], [-3.87, 3.83, 39.47], [-5.4, 5.37, 37.64], [-3.86, 3.83, 37.3], [-5.4, 5.37, 35.38], [-3.86, 3.83, 35.04], [-5.41, 5.36, 33.21], [-3.89, 3.83, 31.73], [-5.38, 5.4, 29.73], [-3.82, 3.84, 29.59], [-2.33, 8.44, 43.15], [-0.79, 6.9, 42.78], [-2.33, 8.45, 40.95], [-0.79, 6.91, 39.47], [-2.32, 8.45, 37.64], [-0.78, 6.91, 37.3], [-2.32, 8.45, 35.38], [-0.78, 6.91, 35.04], [-2.32, 8.45, 33.21], [-0.77, 6.91, 31.75], [-2.33, 8.45, 29.9], [-0.81, 6.89, 29.6], [-2.33, 2.29, 43.15], [-0.79, 0.75, 42.78], [-2.33, 2.29, 40.95], [-0.79, 0.75, 39.47], [-2.32, 2.3, 37.64], [-0.78, 0.76, 37.3], [-2.32, 2.3, 35.38], [-0.78, 0.76, 35.04], [-2.33, 2.29, 33.21], [-0.76, 0.76, 31.73], [-2.32, 2.3, 29.9], [-0.82, 0.74, 29.59], [-2.33, 5.37, 43.15], [-0.79, 3.83, 42.78], [-2.33, 5.37, 40.95], [-0.79, 3.83, 39.47], [-2.32, 5.37, 37.64], [-0.78, 3.83, 37.3], [-2.32, 5.37, 35.38], [-0.78, 3.83, 35.04], [-2.33, 5.37, 33.21], [-0.77, 3.82, 31.73], [-2.31, 5.38, 29.9], [-0.81, 3.84, 29.58]], "relaxed_positions_A": [[-2.29, 6.9, 7.28], [-0.36, 2.31, 7.25], [-8.83, 6.92, 7.26], [-9.23, 9.23, 8.95], [-9.23, 4.61, 8.95], [-6.92, 4.6, 10.6], [-2.3, 4.63, 10.61], [-2.31, 6.92, 12.22], [-2.31, 2.31, 12.22], [-9.23, 2.31, 13.85], [-9.23, 6.92, 13.85], [0.0, 0.0, 15.48], [0.0, 4.62, 15.48], [-6.92, 4.62, 17.12], [-2.31, 4.62, 17.12], [-6.92, 2.31, 18.75], [-2.31, 2.31, 18.75], [0.0, 2.31, 20.38], [0.0, 6.92, 20.38], [0.0, 0.0, 22.01], [0.0, 4.62, 22.01], [-6.97, 4.72, 23.6], [-2.3, 4.76, 23.72], [-6.93, 2.29, 24.99], [-6.92, 6.9, 25.48], [-9.09, 2.11, 26.81], [-9.01, 8.36, 26.92], [-9.29, 5.19, 26.96], [-6.9, 2.29, 7.28], [-4.98, 6.92, 7.25], [-4.21, 2.31, 7.26], [-4.61, 4.61, 8.95], [-4.61, 9.23, 8.95], [-2.3, 9.22, 10.6], [-6.92, 0.01, 10.61], [-6.92, 2.31, 12.22], [-6.92, 6.92, 12.22], [-4.62, 6.92, 13.85], [-4.62, 2.31, 13.85], [-4.62, 4.62, 15.48], [-4.62, 0.0, 15.48], [-2.31, 0.0, 17.12], [-6.92, 0.0, 17.12], [-2.31, 6.92, 18.75], [-6.92, 6.92, 18.75], [-4.62, 6.92, 20.38], [-4.62, 2.31, 20.38], [-4.62, 4.62, 22.01], [-4.62, 0.0, 22.01], [-2.31, 9.11, 23.7], [-6.88, 9.1, 23.6], [-2.32, 6.96, 25.79], [-2.31, 2.31, 25.19], [-4.83, 5.44, 26.93], [-4.76, 2.46, 26.81], [-4.6, 8.62, 26.98], [-8.48, 8.44, 43.17], [-6.94, 6.9, 42.8], [-8.48, 8.44, 40.97], [-6.95, 6.9, 39.49], [-8.48, 8.45, 37.66], [-6.94, 6.91, 37.32], [-8.48, 8.45, 35.4], [-6.94, 6.91, 35.06], [-8.47, 8.45, 33.22], [-6.94, 6.91, 31.75], [-8.49, 8.43, 29.8], [-6.94, 6.91, 29.57], [-8.48, 2.28, 43.17], [-6.94, 0.75, 42.8], [-8.48, 2.29, 40.97], [-6.95, 0.75, 39.49], [-8.48, 2.29, 37.66], [-6.94, 0.75, 37.32], [-8.48, 2.29, 35.4], [-6.94, 0.75, 35.06], [-8.47, 2.29, 33.22], [-6.94, 0.76, 31.73], [-8.49, 2.27, 29.78], [-6.94, 0.75, 29.56], [-8.48, 5.36, 43.17], [-6.94, 3.82, 42.8], [-8.48, 5.36, 40.97], [-6.95, 3.83, 39.49], [-8.48, 5.37, 37.66], [-6.94, 3.83, 37.32], [-8.48, 5.37, 35.4], [-6.94, 3.83, 35.06], [-8.48, 5.37, 33.22], [-6.94, 3.82, 31.73], [-8.44, 5.36, 29.85], [-6.94, 3.83, 29.56], [-5.41, 8.44, 43.17], [-3.87, 6.9, 42.8], [-5.41, 8.44, 40.97], [-3.87, 6.9, 39.49], [-5.4, 8.45, 37.66], [-3.86, 6.91, 37.32], [-5.4, 8.45, 35.4], [-3.86, 6.91, 35.06], [-5.41, 8.45, 33.22], [-3.87, 6.91, 31.77], [-5.45, 8.45, 29.85], [-3.84, 6.93, 29.64], [-5.41, 2.28, 43.17], [-3.87, 0.75, 42.8], [-5.41, 2.29, 40.97], [-3.87, 0.75, 39.49], [-5.4, 2.29, 37.66], [-3.86, 0.75, 37.32], [-5.4, 2.29, 35.4], [-3.86, 0.75, 35.06], [-5.41, 2.29, 33.22], [-3.87, 0.76, 31.76], [-5.39, 2.31, 29.78], [-3.85, 0.75, 29.62], [-5.41, 5.36, 43.17], [-3.87, 3.82, 42.8], [-5.41, 5.36, 40.97], [-3.87, 3.83, 39.49], [-5.4, 5.37, 37.66], [-3.86, 3.83, 37.32], [-5.4, 5.37, 35.4], [-3.86, 3.83, 35.06], [-5.41, 5.36, 33.22], [-3.87, 3.83, 31.76], [-5.39, 5.38, 29.8], [-3.83, 3.83, 29.63], [-2.33, 8.44, 43.17], [-0.79, 6.9, 42.8], [-2.33, 8.44, 40.97], [-0.79, 6.9, 39.49], [-2.33, 8.45, 37.66], [-0.79, 6.91, 37.32], [-2.33, 8.45, 35.4], [-0.79, 6.91, 35.06], [-2.33, 8.45, 33.22], [-0.78, 6.91, 31.77], [-2.32, 8.45, 29.9], [-0.81, 6.88, 29.64], [-2.33, 2.28, 43.17], [-0.79, 0.75, 42.8], [-2.33, 2.29, 40.97], [-0.79, 0.75, 39.49], [-2.33, 2.29, 37.66], [-0.79, 0.75, 37.32], [-2.33, 2.29, 35.4], [-0.79, 0.75, 35.06], [-2.33, 2.29, 33.22], [-0.78, 0.75, 31.76], [-2.33, 2.29, 29.92], [-0.82, 0.75, 29.62], [-2.33, 5.36, 43.17], [-0.79, 3.82, 42.8], [-2.33, 5.36, 40.97], [-0.79, 3.83, 39.49], [-2.33, 5.37, 37.66], [-0.79, 3.83, 37.32], [-2.33, 5.37, 35.4], [-0.79, 3.83, 35.06], [-2.33, 5.37, 33.22], [-0.78, 3.83, 31.75], [-2.33, 5.36, 29.9], [-0.8, 3.83, 29.61]], "largest_force_eV_per_A": 0.072}, "notes_on_the_results": {"warnings": ["InSb's bare levels, and so the dipole, are those of its partly filled plane, and may be far from a real surface's. So may the line-up, where the crystals hardly bond.", "r²SCAN inverts InSb's bands, at least with spin–orbit coupling, so its shifts are those of its p and s levels at Γ, which were told apart once beforehand. Its edges are less sure for that.", "The Fermi level has reached r²SCAN's own conduction band, whose carriers hold it back, so the barriers are less sure. The edges are read just behind the relaxed atoms.", "A negative barrier's size isn't reliable, since the edges were corrected after the charge had settled, and the k-mesh misses the band's extremum. It means that there is little or no barrier, and that the other is about the gap.", "The joined cell has rearranged, moving an atom of In in InSb by 1.7 Å, and another search could end elsewhere.", "Alone, the slab of InSb has rearranged, moving an atom of In by 1.4 Å. Its bare levels are that slab's, and the work is measured against it."]}, "run_times": ["structure search with the learned potential PET-MAD and D3 (164 atoms): 344 s on 16 vCPUs (AMD EPYC).", "r²SCAN+rVV10 potentials and edges of a bulk crystal in our DFT code (2 atoms): 5 s on 16 vCPUs (AMD EPYC).", "HSE06 band edges of a bulk crystal in our DFT code (2 atoms): 6 s on 16 vCPUs (AMD EPYC).", "r²SCAN+rVV10 relaxation of a slab in our DFT code, 5 runs (56 to 164 atoms): 71 to 448 s each on 16 vCPUs (AMD EPYC, Intel Xeon).", "r²SCAN+rVV10 single point of a slab in our DFT code, 2 runs (164 atoms): 254 to 391 s each on 60 vCPUs (AMD EPYC, Intel Xeon).", "r²SCAN+rVV10 single point of a slab in our DFT code, 3 runs (56 to 108 atoms): 64 to 168 s each on 16 vCPUs (AMD EPYC, Intel Xeon)."]}